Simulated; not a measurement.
{"series": "Adsorption of SiMe2(NMe2)2 on monoclinic HfO₂(-111)", "what_changes": "how the surface is ended", "about": "These values are gathered from the members' own records, and the series may have further members that aren't given here. A pair of members is compared in the methods that have both. The methods disagree on it if two put it in opposite orders, each by more than any stated margin, and it's otherwise too close to tell if one is within that margin. Signs are counted likewise. A percentage is null where the mean size is within the margin. Agreement between methods doesn't show that they're right.", "quantities": [{"quantity": "adsorption energy, in eV", "methods_and_checks": ["Plane-wave PAW DFT, with one adsorbate in a periodic slab's cell. A learned potential proposed the poses, r²SCAN+rVV10 relaxed the best, and the other functionals took its lowest structure, which they relaxed again on metals and left as it was elsewhere, so another form may be lower in them. Each value is for the lowest structure found in which the adsorbate stays whole, counted from the clean slab and the free adsorbate, and is negative for binding. A member that reacted in every start, or in effect in its lowest structure, is missing. Reactions weren't searched for and no barrier was calculated, so a member with no remark on a lower product may be only metastable too. Members can also differ in their cell, as each one's coverage shows, and unlike surfaces in their slab's thickness and in how fully they're ended."], "members": [{"member": "bare monoclinic HfO₂(-111)", "note": "0.8 per nm²; N bonded to the surface's Hf at 2.56 Å; the search also met a lower product of a reaction, at -2.72 eV in r²SCAN+rVV10; its class is unchecked against measurements", "r²SCAN+rVV10": -1.84, "rev-vdW-DF2": -1.48, "RPBE-D3": -1.54, "HSE06-D3": -1.91, "ωB97M-V": -2.03}, {"member": "chlorinated monoclinic HfO₂(-111), with 2.3 terminal Cl and 6.9 bridging Cl per nm²", "note": "0.8 per nm²; no bond to the surface; its class is unchecked against measurements", "r²SCAN+rVV10": -0.54, "rev-vdW-DF2": -0.48, "RPBE-D3": -0.54, "HSE06-D3": -0.65, "ωB97M-V": -0.61}, {"member": "fluorinated monoclinic HfO₂(-111), with 18.3 F per nm²", "note": "0.8 per nm²; N bonded to the surface's Hf at 2.34 Å, with 2 Hf–O and 4 Hf–F bonds of the slab opened; counted from a metastable form of the clean slab; its class is unchecked against measurements", "r²SCAN+rVV10": -1.82, "rev-vdW-DF2": -1.84, "RPBE-D3": -2.27, "HSE06-D3": -2.05, "ωB97M-V": -1.87}, {"member": "hydroxylated monoclinic HfO₂(-111), with 2.3 terminal OH and 2.3 bridging OH per nm²", "note": "0.8 per nm²; N bonded to the surface's Hf at 2.63 Å, hydrogen-bonded; its class is unchecked against measurements", "r²SCAN+rVV10": -1.4, "rev-vdW-DF2": -1.1, "RPBE-D3": -1.21, "HSE06-D3": -1.46, "ωB97M-V": -1.49}, {"member": "hydroxylated monoclinic HfO₂(-111), with 2.3 terminal OH, 2.3 bridging OH and 2.3 H₂O per nm²", "note": "0.8 per nm²; H partly bonded to the surface's Hf at 2.43 Å, hydrogen-bonded; its class is unchecked against measurements", "r²SCAN+rVV10": -0.92, "rev-vdW-DF2": -0.7, "RPBE-D3": -0.81, "HSE06-D3": -0.98, "ωB97M-V": -0.91}], "agreement": {"margin": 0.05, "all methods": {"on_each_member's_sign": {"agree": 5, "disagree": 0}, "on_each_pair's_order": {"agree": 9, "disagree": 1}}, "rev-vdW-DF2 against r²SCAN+rVV10": {"on_each_member's_sign": {"agree": 5, "disagree": 0}, "on_each_pair's_order": {"agree": 9, "disagree": 0, "too_close_to_tell": 1}, "mean_difference": 0.184, "mean_absolute_difference_as_percent_of_the_mean_size": 14.7, "mean_absolute_difference_in_changes_between_members_as_percent_of_their_mean_size": 28.6}, "RPBE-D3 against r²SCAN+rVV10": {"on_each_member's_sign": {"agree": 5, "disagree": 0}, "on_each_pair's_order": {"agree": 9, "disagree": 0, "too_close_to_tell": 1}, "mean_difference": 0.03, "mean_absolute_difference_as_percent_of_the_mean_size": 16.1, "mean_absolute_difference_in_changes_between_members_as_percent_of_their_mean_size": 48.3}, "HSE06-D3 against r²SCAN+rVV10": {"on_each_member's_sign": {"agree": 5, "disagree": 0}, "on_each_pair's_order": {"agree": 9, "disagree": 0, "too_close_to_tell": 1}, "mean_difference": -0.106, "mean_absolute_difference_as_percent_of_the_mean_size": 8.1, "mean_absolute_difference_in_changes_between_members_as_percent_of_their_mean_size": 11.1}, "ωB97M-V against r²SCAN+rVV10": {"on_each_member's_sign": {"agree": 5, "disagree": 0}, "on_each_pair's_order": {"agree": 9, "disagree": 0, "too_close_to_tell": 1}, "mean_difference": -0.078, "mean_absolute_difference_as_percent_of_the_mean_size": 6.3, "mean_absolute_difference_in_changes_between_members_as_percent_of_their_mean_size": 12.6}}}]}